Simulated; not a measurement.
{"property": "wetting of a surface by a metal: the energies of its first pseudomorphic layers", "metal": "Cu", "substrate": "Rh(111)", "series": ["Whole layers on Rh(111), by the metal", "Whole layers of Cu, by the substrate"], "slab": "The slab was cut from the bulk crystal, and its lowest 2 atoms are held. Its cell has 8 atoms.", "method": "Plane-wave PAW DFT, with a dipole correction, a 18×18 k-mesh and 0.15 eV of Gaussian smearing, from which the energies are extrapolated to none. r²SCAN+rVV10 (cutoff 450 eV) chose the structures. PBEsol (420 eV), rev-vdW-DF2 (420 eV) and RPBE (420 eV) relaxed those again wherever they give a value, with no wider search. Each of these has its own lattice constant. In the DFT code each final energy had a search for lower electronic states with collinear spins, which doesn't try every magnetic order. There is no spin–orbit, zero-point or thermal term, and no vibrations were calculated. The free atom is in each method's lowest state, which needn't be the real atom's.", "search": "Each layer has one atom in the face's smallest cell. It was relaxed from each deep hollow of the best stack so far. Each method then relaxed the best again from a shifted start with no symmetry, while the other places may be saddles. The buried layer began as the first, with its atom and the substrate's top one swapped. The face's smallest cell allows nothing with a longer period, such as a slightly denser or looser layer, a dislocation, a ripple, or an alloy or antiferromagnetic order within a layer, any of which could lie lower. The clean face is unreconstructed too, which favours wetting where the real one reconstructs.", "definitions": "A layer's energy is the best stack's with it less the best without it, for each atom, over the unstrained bulk metal. If the first is negative, a whole layer is lower than large islands on this bare surface, so the metal wets it in equilibrium. If it's positive, this pseudomorphic layer alone doesn't wet.", "known_errors": "This method missed our own mark against measurements. In r²SCAN+rVV10 the first layer's sign gave the observed growth in 29 of 35 pairs, and wrongly said 'wets' in 1 and 'does not wet' in 5, while guessing that metals alone are wetted gets 29. Most of the latter misses are cobalt's. Real growth needn't be in equilibrium, and no nitride or carbide was among those pairs. On twelve of their own faces, metals' layers, which should be zero, were within 0.04 eV of it (about 1% of their cohesive energies). The smallest cell can hold a layer that isn't stable. Growing a stack layer by layer can miss a lower one. ", "doubts": ["Some of these results are doubtful; see the notes after them."], "layers'_energies_over_the_bulk_metal_eV": {"layer 1": {"r²SCAN+rVV10": -0.13, "PBEsol": -0.14, "rev-vdW-DF2": -0.18, "RPBE": -0.15}, "layer 2": {"r²SCAN+rVV10": -0.01, "PBEsol": 0.0, "rev-vdW-DF2": -0.02, "RPBE": -0.02}, "layer 3": {"r²SCAN+rVV10": 0.06, "PBEsol": 0.06, "rev-vdW-DF2": 0.04, "RPBE": 0.03}}, "agreement_on_the_sign": {"layer 1": "all 4 methods agree", "layer 2": "too close to tell, as a value is within 0.04 eV of zero", "layer 3": "too close to tell, as a value is within 0.04 eV of zero"}, "first_layer's_change_of_the_surface_energy_J_per_m2": {"r²SCAN+rVV10": -0.34, "PBEsol": -0.36, "rev-vdW-DF2": -0.46, "RPBE": -0.39}, "first_layer's_binding_against_free_atoms_eV": {"r²SCAN+rVV10": 4.27, "PBEsol": 4.22, "rev-vdW-DF2": 3.78, "RPBE": 3.19}, "first_layer_buried_under_the_substrate's_top_layer_over_lying_on_it_eV": {"r²SCAN+rVV10": 0.24, "PBEsol": 0.31, "rev-vdW-DF2": 0.33, "RPBE": 0.27}, "free_atom's_unpaired_electrons": {"r²SCAN+rVV10": 1.0, "PBEsol": 1.0, "rev-vdW-DF2": 1.0, "RPBE": 1.0}, "bulk_metal_cohesive_energy_eV": {"r²SCAN+rVV10": 4.14, "PBEsol": 4.08, "rev-vdW-DF2": 3.6, "RPBE": 3.04}, "in_r²SCAN+rVV10": {"surface_cell_ang": [[2.679, 0.0], [1.339, 2.32]], "bulk_metal": "fcc, with a = 3.561 Å", "principal_strains_of_the_layers_percent": {"against its own fcc (111)": [6.4, 6.4]}, "clean_slab": {"work_function_eV": 5.24}, "with 1 layer": {"neighbours_beneath_from_the_first_layer_up": ["3 Rh at 2.59 Å, and straight above Rh at a depth of 6.43 Å"], "top_layer's_other_places_over_this_one_eV": {"3 Rh at 2.59 Å, and straight above Rh at a depth of 4.24 Å": 0.03}, "bader_charges_from_the_first_layer_up_e": [0.06], "Hirshfeld_moments_from_the_first_layer_up_muB": [0.0], "top_layer's_d_band_centre_within_-10_to_8_eV_of_the_Fermi_level_eV": -2.18, "work_function_eV": 4.81, "atoms_ang": ["Rh 1.339 0.773 2.000", "Rh 2.679 1.547 4.187", "Rh 0.000 0.000 6.352", "Rh 1.339 0.774 8.552", "Rh 2.679 1.547 10.740", "Rh 0.000 0.001 12.931", "Rh 1.339 0.774 15.114", "Rh 2.679 1.548 17.283", "Cu 4.018 2.322 19.356"]}, "with 2 layers": {"neighbours_beneath_from_the_first_layer_up": ["3 Rh at 2.61 Å, and straight above Rh at a depth of 6.45 Å", "3 Cu at 2.46 Å, and straight above Rh at a depth of 6.18 Å"], "top_layer's_other_places_over_this_one_eV": {"3 Cu at 2.46 Å, and straight above Rh at a depth of 4.02 Å": 0.02}, "bader_charges_from_the_first_layer_up_e": [0.11, -0.03], "Hirshfeld_moments_from_the_first_layer_up_muB": [0.0, 0.0], "top_layer's_d_band_centre_within_-10_to_8_eV_of_the_Fermi_level_eV": -2.38, "work_function_eV": 4.56, "atoms_ang": ["Rh 1.339 0.773 2.000", "Rh 2.679 1.547 4.187", "Rh 0.000 0.000 6.354", "Rh 1.339 0.773 8.553", "Rh 2.678 1.546 10.739", "Rh 0.000 -0.001 12.930", "Rh 1.339 0.772 15.113", "Rh 2.678 1.545 17.284", "Cu 4.018 2.318 19.380", "Cu 5.357 3.091 21.294"]}, "with 3 layers": {"neighbours_beneath_from_the_first_layer_up": ["3 Rh at 2.60 Å, and straight above Rh at a depth of 6.45 Å", "3 Cu at 2.49 Å, and straight above Rh at a depth of 6.22 Å", "3 Cu at 2.47 Å, and straight above Rh at a depth of 5.97 Å"], "top_layer's_other_places_over_this_one_eV": {"3 Cu at 2.47 Å, and straight above Cu at a depth of 3.88 Å": 0.02}, "bader_charges_from_the_first_layer_up_e": [0.09, 0.03, -0.03], "Hirshfeld_moments_from_the_first_layer_up_muB": [0.0, 0.0, 0.0], "top_layer's_d_band_centre_within_-10_to_8_eV_of_the_Fermi_level_eV": -2.4, "work_function_eV": 4.59, "atoms_ang": ["Rh 1.339 0.773 2.000", "Rh 2.679 1.547 4.187", "Rh 0.001 0.003 6.354", "Rh 1.341 0.779 8.552", "Rh 2.681 1.555 10.739", "Rh 0.003 0.011 12.930", "Rh 1.342 0.786 15.111", "Rh 2.682 1.561 17.286", "Cu 4.022 2.336 19.382", "Cu 5.361 3.110 21.330", "Cu 6.701 3.884 23.253"]}, "with the buried layer": {"top_atoms_ang": ["Rh 0.000 0.000 12.924", "Rh 1.339 0.773 15.094", "Cu 2.678 1.546 17.191", "Rh 4.017 2.320 19.252"]}}, "notes_on_the_results": {"doubts": ["The clean slab is magnetic in r²SCAN+rVV10, which may be an artefact, and the energies there include whatever of that magnetism the metal quenches."]}, "run_times": ["r²SCAN+rVV10 relaxation of a bulk metal in the DFT code, 2 runs (1 atoms): 8 to 9 s each on 8 vCPUs (AMD EPYC).", "r²SCAN+rVV10 relaxation of a clean slab (8 atoms): 145 s on 16 vCPUs (AMD EPYC).", "r²SCAN+rVV10 relaxation of whole layers, with the search for lower states, in the DFT code, 8 runs (9 to 11 atoms): 345 to 824 s each on 8 vCPUs (AMD EPYC).", "r²SCAN+rVV10 relaxation of whole layers from a shifted start, with no symmetry, in the DFT code, 4 runs (9 to 11 atoms): 94 to 196 s each on 8 vCPUs (AMD EPYC, Intel Xeon).", "PBEsol relaxation of a bulk metal in the DFT code, 2 runs (1 atoms): 7 to 8 s each on 8 vCPUs (AMD EPYC).", "PBEsol relaxation of a clean slab (8 atoms): 5 s on 16 vCPUs (AMD EPYC).", "PBEsol relaxation of whole layers, with the search for lower states, in the DFT code, 4 runs (9 to 11 atoms): 75 to 136 s each on 8 vCPUs (AMD EPYC).", "PBEsol relaxation of whole layers from a shifted start, with no symmetry, in the DFT code, 4 runs (9 to 11 atoms): 32 to 37 s each on 8 vCPUs (AMD EPYC).", "rev-vdW-DF2 relaxation of a bulk metal in the DFT code, 2 runs (1 atoms): 8 s each on 8 vCPUs (AMD EPYC).", "rev-vdW-DF2 relaxation of a clean slab (8 atoms): 6 s on 16 vCPUs (AMD EPYC).", "rev-vdW-DF2 relaxation of whole layers, with the search for lower states, in the DFT code, 4 runs (9 to 11 atoms): 112 to 178 s each on 8 vCPUs (AMD EPYC).", "rev-vdW-DF2 relaxation of whole layers from a shifted start, with no symmetry, in the DFT code, 4 runs (9 to 11 atoms): 32 to 87 s each on 8 vCPUs (AMD EPYC).", "RPBE relaxation of a bulk metal in the DFT code, 2 runs (1 atoms): 6 to 8 s each on 8 vCPUs (AMD EPYC).", "RPBE relaxation of a clean slab (8 atoms): 5 s on 16 vCPUs (AMD EPYC).", "RPBE relaxation of whole layers, with the search for lower states, in the DFT code, 4 runs (9 to 11 atoms): 121 to 199 s each on 8 vCPUs (AMD EPYC).", "RPBE relaxation of whole layers from a shifted start, with no symmetry, in the DFT code, 4 runs (9 to 11 atoms): 43 to 94 s each on 8 vCPUs (AMD EPYC, Intel Xeon).", "r²SCAN+rVV10 single point of a clean slab, with the search for lower states, in the DFT code (8 atoms): 157 s on 16 vCPUs (AMD EPYC).", "r²SCAN+rVV10 states of a free atom in the DFT code (1 atoms): 31 s on 8 vCPUs (AMD EPYC).", "PBEsol single point of a clean slab, with the search for lower states, in the DFT code (8 atoms): 37 s on 16 vCPUs (AMD EPYC).", "PBEsol states of a free atom in the DFT code (1 atoms): 11 s on 8 vCPUs (AMD EPYC).", "rev-vdW-DF2 single point of a clean slab, with the search for lower states, in the DFT code (8 atoms): 48 s on 16 vCPUs (AMD EPYC).", "rev-vdW-DF2 states of a free atom in the DFT code (1 atoms): 23 s on 8 vCPUs (AMD EPYC).", "RPBE single point of a clean slab, with the search for lower states, in the DFT code (8 atoms): 50 s on 16 vCPUs (AMD EPYC).", "RPBE states of a free atom in the DFT code (1 atoms): 11 s on 8 vCPUs (AMD EPYC)."]}